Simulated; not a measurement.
{"film": "amorphous In–Ga–Sn oxide (In:Ga:Sn = 1:1:1)", "defect": "one H in an oxygen vacancy", "series": "Single H atoms in oxygen vacancies in amorphous In–Ga–Sn oxide (In:Ga:Sn = 1:1:1), from site to site", "method": "Plane-wave PAW DFT in our DFT code, at the one k-point (¼, ¼, ¼) and at the film's own fixed lattice. r²SCAN found the structures, with the middle of a smooth cutoff at 330 eV in the searches and then at 540 eV. HSE06, DD-PBE0 and HISS are single points at those structures, at 510 eV. DD-PBE0 has 1/ε∞ = 0.269 of exact exchange, by the film's calculated ε∞, and HISS is a double range-separated hybrid. An even number of electrons was relaxed without spin, and then tested for a lower magnetic state in r²SCAN, but in the hybrids only at saddles with a narrow gap. \"HSE06, relaxed\" is no single point, but has each structure converged again in HSE06. At each charge DFT relaxed starting structures about the site, and for a full shell that stayed there a learned potential proposed more. The lowest form at the site was taken, which needn't be the lowest in the cell. Where hops were searched, it then settled, step by step, into any lower minimum that it reaches with its electrons kept, either over less than 0.2 eV or, if that minimum is no hop away, by a way no higher than its lowest hop. Values are for the settled form unless they say otherwise. Only forms with the H on metal were searched, and a hydroxyl beside trapped electrons may lie lower, as one did by 1.1 eV in r²SCAN in a cell of amorphous SnO₂. Further electrons count as the defect's if a metal within 4.2 Å of the H has a good share of them, so their trap may be a new bond beside it. Some starts at −1 moved metals, an O or the H by 1 to 3 Å to make room for one, and how fast such a form arises is unknown. The learned potential followed up only the first round of those starts, and only where that gave a new or lower form. A hop moves an O or H by over 1.5 Å to another site, or changes what an H is bonded to. It keeps any trapped electrons at every minimum and saddle on its way, and in r²SCAN has a barrier back of at least 0.15 eV. Its barrier is r²SCAN's highest saddle over the start, with no zero-point energy or correction for images. Where it has several, those within 0.1 eV of that one were tested too, and some lower ones, as where its prefactor is large. Its rate adds the waiting time over any of them that lengthens the wait by a quarter or more in some method. An untested one may still be the slowest. A rate is along that one way, and counts no time in any minimum but the start. A hop's end may fall further. A single hop may be undone, so these aren't the activation energies of diffusion. Climbing-image nudged elastic bands (NEBs) ran towards the likeliest neighbouring minima. A saddle was sought at each hump, and any that converged was relaxed down both sides, until saddles, or NEBs with no hump, joined the two ends, or a few rounds had run. The lowest hops found are given, with each sort of end in turn. Rates are from harmonic transition-state theory with quantum modes and no thermal expansion, times Skodje and Truhlar's tunnelling factor for a parabolic barrier. A prefactor is one saddle's rate divided by exp(−barrier/kT), so it includes the zero-point energy, which the barrier leaves out. Every method's rate has r²SCAN's prefactor, in which any other mode within 15 cm⁻¹ of zero counts as 15. The modes are the whole cell's, at the lower cutoff. Structures and charges are r²SCAN's. A metal counts as bonded to O and to H within 2.65 and 2.45 Å for In, 2.35 and 2.2 Å for Ga and 2.6 and 2.35 Å for Sn. A bond to O is broken or made if it passes that by 0.15 Å on both sides. Coordinates are in Å from the O, the vacant site, the H or the middle of two H.", "film's_making": "The film is modelled by 6 cubic and periodic cells of 152 atoms, with no surface and no hydrogen of their own. They're fully oxidised (In at +3, Ga at +3, Sn at +4), so no cation dopes them, and they have no carriers. A learned potential cooled each from a melt, at 30 K/ps from 1,900 to 700 K, at no pressure. Its cations began mixed at random, and cells so small can't show whether they would separate. r²SCAN relaxed the cells to zero pressure, though a cube keeps a shear stress, mostly of 1 to 2 GPa, and aged them: it put a vacancy (neutral, and +2) or a proton at each O, or a hydride beside each metal atom, relaxed, undid that and relaxed again, and kept forms that were over 0.04 eV lower with no O–O or metal–metal bond. A wider search can still find lower ones. A sputtered or ALD film isn't made so, and its structure may differ.", "known_errors": "A random sample of defects was repeated, across some tens of amorphous oxides of In or Sn with various other cations. At the same structures, 55 r²SCAN barriers differed in VASP by 0.04 eV (root mean square; 5% of their mean). Against the RPA at the same structures, 227 barriers differed by 14% of their mean in r²SCAN, 8% in HSE06, 7% in DD-PBE0 and 18% in HISS (root mean squares). On average r²SCAN's were 7% lower, and HISS's 7% higher. The following tests are of the same methods in amorphous In–Ga–Zn oxides, and not in this film. At 34 sites r²SCAN's search was repeated with twice the effort and another seed. Of their 50 lowest barriers, 37 stayed within 0.05 eV. The rest moved by a median of 24%, and three several-fold, mostly as the defect began in another form. At the full cutoff and with opposite finite differences, 12 hops' r²SCAN prefactors moved by 0.08 of a decade (root mean square; 20%), but the harmonic approximation itself wasn't tested. Converged again in cells eight times as large, in r²SCAN at the lower cutoff, 61 barriers moved by 0.10 eV (root mean square; 12% of their mean), and most where the defect rearranges the film widely. Nine more had saddles whose filled level lay over r²SCAN's conduction edge or within 0.3 eV of it, and at least four of those ionised. Even with their electrons kept at the defect, the nine fell by 25% on average (17% in HSE06 at those structures), and two by over 75%.", "lab_check": "Nothing that this method gives for defects in this film has been checked against measurements. Against six measured amorphous oxides with Sn or Mg, HSE06's gaps were on average 31% too narrow, and HISS's and DD-PBE0's 12 and 15% off (root mean squares). What follows is of the same method in oxides of In, Ga and Zn alone. We found no measured barrier or rate that is known to be this defect's, so these values are unchecked. Models of films' anneals and transistors' drift that were built on like calculations have missed their tests against measurements.", "cell": {"atoms": "In19 Ga19 Sn19 O95", "side_Å": 12.55, "film's_density_g/cm³": 6.24}, "site": "cell 2, site 86 (InGaSn), an O that was chosen at random, apart from its cell's others, but its defect then led to a lower form of the cell, in which it needn't be a typical one", "charges": [{"charge": "+1", "start": {"vacant_O_site_in_the_perfect_film": {"its_metals_(and_how_many_O_each_has)": "Ga at 1.87 Å (4 O), Sn at 2.07 Å (6 O), In at 2.12 Å (6 O)", "Bader_charge_e": -1.29, "electron's_potential_energy_over_the_mean_at_O_eV": -0.33}, "hydrogen_is": "H on metal", "hydrogen": [{"nearest_O_Å": 2.625, "its_metals": "Sn at 1.93 Å (5 O), In at 1.97 Å (5 O)", "Bader_charge_e": -0.44}]}, "search": "36 relaxations at neighbouring places, 25 NEBs and 26 saddles", "ionising": "It can give electrons to the conduction band, as it becomes a hydroxyl. In r²SCAN the lowest such way found has its top 1.13 eV over the start. That is only an upper bound, and has no rate, since the band lies well over its true edge at this k-point.", "hops": [{"hop": "H moves among the metals", "saddles_on_the_way": 1, "H_moves_Å": [2.2], "film's_change": {"furthest_move": "O by 1.48 Å", "move_over_0.5_Å": "9 O, 1 Sn and 1 In", "bonds_broken": "4 In–O, 1 Ga–O and 2 Sn–O", "bonds_made": "4 In–O and 2 Sn–O"}, "saddle": {"its_unstable_mode_moves_most": "O", "hydrogen": [{"nearest_O_Å": 2.378, "its_metals": "Sn at 1.92 Å (5 O), In at 2.01 Å (5 O)", "Bader_charge_e": -0.43}], "moving_O's_metals": "Ga at 1.83 Å (4 O), In at 2.07 Å (6 O), Sn at 2.50 Å (6 O)", "atoms_within_3.5_Å_of_the_moving_O_xyz": "O 0.00 0.00 0.00; Ga 1.48 0.67 -0.84; In -0.01 -0.51 2.01; Sn -1.53 0.93 -1.73; O 0.45 1.17 -2.31; O -1.32 2.44 -0.36; In -0.28 2.52 1.36; O -2.15 -0.59 1.91; O 2.48 1.56 0.53; O -2.83 -0.37 -1.13; O 0.35 -2.51 1.72; Sn 0.04 -3.13 -0.14; O 2.78 -0.47 -1.44; O 0.78 1.41 2.79; O 2.19 -0.86 2.37", "imaginary_wavenumber_cm⁻¹": 97}, "end": {"hydrogen_is": "H on metal", "hydrogen": [{"nearest_O_Å": 2.454, "its_metals": "Sn at 1.82 Å (5 O), In at 2.16 Å (5 O)", "Bader_charge_e": -0.42}]}, "end_over_the_start_eV": {"r²SCAN": 0.42, "HSE06": 0.32, "DD-PBE0": 0.31, "HISS": 0.23}, "barrier_eV": {"r²SCAN": 1.05, "HSE06": 1.04, "DD-PBE0": 1.04, "HISS": 1.04, "HSE06, relaxed": 1.05}, "barrier's_range_across_methods": {"eV": 0.01, "percent_of_their_mean": 1}, "zero-point_change_eV": 0.0, "rates": {"100 °C": {"prefactor_THz": 11.0, "log10_of_the_rate_per_second": {"r²SCAN": -1.1, "HSE06": -1.0, "DD-PBE0": -1.0, "HISS": -1.0, "HSE06, relaxed": -1.1}, "range_in_decades": 0.1, "H's_rate_over_D's": 1.0}, "250 °C": {"prefactor_THz": 13.0, "log10_of_the_rate_per_second": {"r²SCAN": 3.0, "HSE06": 3.1, "DD-PBE0": 3.1, "HISS": 3.1, "HSE06, relaxed": 3.0}, "range_in_decades": 0.1, "H's_rate_over_D's": 1.0}, "400 °C": {"prefactor_THz": 14.0, "log10_of_the_rate_per_second": {"r²SCAN": 5.3, "HSE06": 5.4, "DD-PBE0": 5.4, "HISS": 5.3, "HSE06, relaxed": 5.3}, "range_in_decades": 0.1, "H's_rate_over_D's": 1.0}}, "notes": ["At the end, relaxing in HSE06 led to another structure, with a move of 0.5 Å, so that has no value."]}, {"hop": "H moves among the metals", "saddles_on_the_way": 1, "H_moves_Å": [3.09], "film's_change": {"furthest_move": "O by 2.33 Å", "move_over_0.5_Å": "3 O and 1 Ga", "bonds_broken": "3 In–O and 1 Ga–O", "bonds_made": "1 In–O"}, "saddle": {"its_unstable_mode_moves_most": "O", "hydrogen": [{"nearest_O_Å": 2.639, "its_metals": "In at 1.90 Å (4 O), In at 2.27 Å (5 O)", "Bader_charge_e": -0.44}], "moving_O's_metals": "Ga at 1.79 Å (4 O), Sn at 1.94 Å (5 O)", "atoms_within_3.5_Å_of_the_moving_O_xyz": "O 0.00 0.00 0.00; Ga 1.69 0.59 0.05; Sn -0.86 -0.82 -1.54; H -1.63 -1.85 1.14; O 1.52 2.41 0.00; In -2.11 -0.21 1.96; O -2.04 0.90 -1.88; O -0.10 -2.68 -1.16; O 2.52 0.10 1.57; O 2.97 0.89 -1.28; O -0.46 -0.25 3.31; O -2.59 -1.72 -1.31; O -0.34 -0.27 -3.43; O -1.23 3.26 0.03", "imaginary_wavenumber_cm⁻¹": 22}, "end": {"hydrogen_is": "H on metal", "hydrogen": [{"nearest_O_Å": 2.42, "its_metals": "In at 1.86 Å (5 O), Ga at 1.89 Å (4 O)", "Bader_charge_e": -0.45}]}, "end_over_the_start_eV": {"r²SCAN": 0.74, "HSE06": 0.54, "DD-PBE0": 0.53, "HISS": 0.41, "HSE06, relaxed": 0.54}, "barrier_eV": {"r²SCAN": 1.11, "HSE06": 0.77, "DD-PBE0": 0.74, "HISS": 0.5, "HSE06, relaxed": 0.77}, "barrier's_range_across_methods": {"eV": 0.61, "percent_of_their_mean": 79}, "zero-point_change_eV": 0.1, "rates": {"100 °C": {"prefactor_THz": 0.2, "log10_of_the_rate_per_second": {"r²SCAN": -3.7, "HSE06": 0.9, "DD-PBE0": 1.4, "HISS": 4.6, "HSE06, relaxed": 1.0}, "range_in_decades": 8.3, "H's_rate_over_D's": 1.1}, "250 °C": {"prefactor_THz": 0.35, "log10_of_the_rate_per_second": {"r²SCAN": 0.8, "HSE06": 4.1, "DD-PBE0": 4.5, "HISS": 6.8, "HSE06, relaxed": 4.2}, "range_in_decades": 5.9, "H's_rate_over_D's": 1.1}, "400 °C": {"prefactor_THz": 0.45, "log10_of_the_rate_per_second": {"r²SCAN": 3.3, "HSE06": 5.9, "DD-PBE0": 6.1, "HISS": 7.9, "HSE06, relaxed": 5.9}, "range_in_decades": 4.6, "H's_rate_over_D's": 1.0}}}, {"hop": "from H on metal to a hydroxyl", "saddles_on_the_way": 1, "H_moves_Å": [2.63], "film's_change": {"furthest_move": "O by 0.63 Å", "move_over_0.5_Å": "1 O", "bonds_made": "1 Sn–O"}, "saddle": {"its_unstable_mode_moves_most": "H", "hydrogen": [{"nearest_O_Å": 1.516, "its_metals": "In at 2.09 Å (5 O), Sn at 2.21 Å (5 O)", "Bader_charge_e": -0.04}], "atoms_within_3.5_Å_of_the_moving_H_xyz": "H 0.00 0.00 0.00; O -1.07 -0.48 0.96; In -0.02 1.69 1.24; Sn 1.15 0.10 -1.89; O -0.58 -0.96 -2.14; O -2.04 1.85 0.20; O 1.47 0.71 2.53; O -0.04 1.78 -2.52; Ga -1.64 -2.21 1.43; O 1.85 -1.86 -1.67; Ga -2.87 0.37 1.17; In 0.08 -2.88 -1.24"}, "end": {"hydrogen_is": "a hydroxyl", "hydrogen": [{"nearest_O_Å": 1.0, "next_O_Å": 1.79, "between_those_O_Å": 2.77, "nearest_O's_metals": "Ga at 1.93 Å (4 O), Ga at 2.02 Å (5 O)", "Bader_charge_e": 0.62}], "trapped_electrons": {"of_the_highest_filled_level": "Sn with 5 O has 30% (and gains 0.94 e), In with 4 O has 9% (and gains 0.25 e)", "closest_of_those_metals": "Sn–In at 3.47 Å, against 3.83 in the perfect film"}}, "end_over_the_start_eV": {"r²SCAN": -0.49, "HSE06": -0.52, "DD-PBE0": -0.49, "HISS": -0.28, "HSE06, relaxed": -0.52}, "barrier_eV": {"r²SCAN": 1.47, "HSE06": 1.61, "DD-PBE0": 1.66, "HISS": 1.98}, "barrier's_range_across_methods": {"eV": 0.5, "percent_of_their_mean": 30}, "notes": ["At the saddle, a run in relaxed HSE06 failed.", "It has no rates, as the start or the saddle has another imaginary mode, or the saddle none."]}]}], "note_on_the_runs": "A run of rough relaxations has up to four, with the time of all and the steps of the longest.", "run_times": ["rough r²SCAN relaxations of a search, in our DFT code, 66 runs (152 atoms): 446 to 2,658 s each on 4 vCPUs (AMD EPYC, AMD EPYC 9755, Intel Xeon).", "rough r²SCAN bands, with their saddles and descents, in our DFT code, 74 runs (152 atoms): 179 to 3,028 s each on 4 vCPUs (AMD EPYC, AMD EPYC 9755, Intel Xeon).", "r²SCAN saddle search and single point, in our DFT code, 4 runs (152 atoms): 225 to 533 s each on 8 vCPUs (AMD EPYC, Intel Xeon 6975P-C).", "single points in HSE06, DD-PBE0, HISS, with the search for lower states, in our DFT code, 6 runs (152 atoms): 38 to 70 s each on one H100.", "HSE06 saddle search and single point, in our DFT code, 2 runs (152 atoms): 33 to 53 s each on one H100.", "r²SCAN relaxation and single point, in our DFT code, 3 runs (152 atoms): 166 to 256 s each on 8 vCPUs (AMD EPYC, AMD EPYC 9755).", "HSE06 relaxation and single point, in our DFT code, 3 runs (152 atoms): 24 to 32 s each on one H100.", "the whole cell's rough r²SCAN force constants, by finite differences, in our DFT code, 4 runs (152 atoms): 146 to 160 s each on one H100."]}